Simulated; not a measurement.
{"material": "P6₃/mmc V₂AlC(0001) on R3m MoS₂(0001)", "family": "metals on semiconductors and insulators", "design": {"substrate": "MoS2 R3m", "film": "V2AlC", "fit": 1}, "method": "One abrupt interface between two stoichiometric slabs in vacuum, at 0 K, with the film strained to the substrate. Indices are on the axes of each space group's standard setting. Each crystal was relaxed beforehand in r²SCAN+rVV10 in VASP. The learned potential PET-MAD ranked its faces and endings, and with D3 chose the arrangement, and but for magnetic metals and some other magnets set the film's thinning and inner displacements and each slab's far face, which DFT holds as they are. r²SCAN+rVV10 in our DFT code (PAW, 480 eV, dipole correction) relaxed up to 6 Å on each side of the interface, and the same atoms of each slab alone, for up to three pairs of endings. The values are those of the pair with the highest work of separation less the cost of its two cuts, which is the potential's less what the bare slabs gain in DFT. Band edges are those of the unstrained bulk crystals in HSE06, plus any spin–orbit shift from r²SCAN in VASP, lined up by the atoms' potentials in each slab's middle, and followed to the interface along any field there.", "check_against_measurements": {"summary": "The barriers were compared with published measurements on 249 pairs, whatever face was measured and with a pair's two barriers related by its measured gap, and were 0.45 eV off for electrons and 0.53 for holes (root mean square), with the largest misses on wide gaps. Their differences between two substrates under one metal beat predicting none, though for electrons only narrowly without the gaps of over 5 eV, but those between two metals on one substrate didn't: they were 0.44 eV off against 0.38, though 70% of those measured at 0.2 eV or more had the right sign. The works were compared with those of 62 pairs, mostly from liquid drops on ceramics or glass and then raised by 28% (the median by which the solid metals' calculated surface energies exceed their liquids' measured surface tensions), and were 0.76 J/m² too high on average, most of all on nitrides, SiC and diamond, and their differences were worse than predicting none (1.04 against 0.54 J/m²). The dipole is unchecked. Where two metals' barriers were calculated to differ by 0.65 eV or more, the measured difference was typically a third of that, so a ranking of metals is the calculation's, and may not hold in real contacts. The 25 electron barriers that were calculated at 0.6 eV or less, with 1.5 eV or more for holes, were 0.5 eV too low on average. About a fifth of the library was added after this comparison: most of its magnets, ordered alloys and semimetals, every crystal of over 24 atoms, and those with Pr, Nd or a noble gas. Eleven electron barriers with those metals, seven of them Cr's, were then 0.77 eV off, or 0.43 without Cr on BN, which was 2.2 eV too low. Three more were stopped unfinished.", "properties": {"electron barrier": {"bar": "missed, with an error in a change of substrate of 0.63 eV, against a bar of 0.40 and 1.31 for predicting no change", "least_change_taken_as_resolved": "0.65 eV"}, "hole barrier": {"bar": "missed, with an error in a change of substrate of 0.80 eV, against a bar of 0.40 and 1.71 for predicting no change", "least_change_taken_as_resolved": "0.8 eV"}}, "failed": {"a barrier's change between two metals on one substrate": "an error of 0.44 eV, against a bar of 0.40 and 0.38 for predicting no change", "work of separation": "an error in a change of 1.04 J/m², against a bar of 0.45 and 0.54 for predicting no change"}}, "known_limit": "Against measurements of liquid metals on crystals with a gap, this method's works of separation did worse than predicting no change. They are those of ideal, clean faces, and can be many times the measured ones, above all on diamond, SiC and nitrides. Our DFT code often warns that a k-mesh, which is shifted off Γ, lacks the crystal's symmetry. For 107 bulk crystals with that warning, the HSE06 gaps were within 0.1 eV of VASP's. Its effect on the slabs is untested.", "warnings": ["Nothing tests how far the two crystals would react in time, or whether this interface could be grown. Other faces, endings or oxygen contents can give very different values."], "substrate": {"formula": "MoS2", "space_group": "R3m", "lattice_lengths_A": [3.178, 3.178, 18.608], "face": "(0001)", "cells_in_the_ending": 1, "outer_planes_before_relaxing": "S, Mo at 1.6 Å", "on_the_relaxed_bare_face": "each element's outermost atom lies at a depth of 0.0 Å for S and 1.6 Å for Mo", "hse06_gap_eV": 1.41, "r2scan_rvv10_gap_without_spin_orbit_coupling_eV": 1.02, "spin_orbit_coupling_included": true, "bare_ionisation_energy_eV": 5.74, "bare_electron_affinity_eV": 4.33}, "film": {"formula": "V2AlC", "space_group": "P6_3/mmc", "lattice_lengths_A": [2.88, 2.88, 13.097], "face": "(0001)", "cells_in_the_ending": 1, "outer_planes_before_relaxing": "V, C at 1.1 Å, V at 2.3 Å", "on_the_relaxed_bare_face": "each element's outermost atom lies at a depth of 0.0 Å for V, 1.1 Å for C and 4.5 Å for Al", "note": "The lattice lengths are the unstrained crystal's, and the bare levels the strained film's.", "bare_work_function_eV": 5.11}, "fit": "4 cells of V₂AlC(0001) on 3 of MoS₂(0001), with [2-1-10] along [10-10], in 26.2 Å² and 68 atoms; the film is strained by −4.4% and −4.4% in the plane and +2.3% along its normal", "values": {"electron_barrier_eV": 0.69, "hole_barrier_eV": 0.72, "work_of_separation_J_per_m2": 2.27, "shortest_distance_across_A": 2.28, "interface_dipole_eV": 0.1}, "standard_errors": {}, "definitions": {"electron_barrier_eV": "The substrate's conduction edge less the Fermi level.", "hole_barrier_eV": "The Fermi level less the substrate's valence edge.", "work_of_separation_J_per_m2": "The energy to part the interface into two relaxed slabs, with the film still strained.", "shortest_distance_across_A": "The shortest distance between an atom of the substrate and one of the film.", "interface_dipole_eV": "How far joining raises the film's levels against the substrate's, from where a common vacuum level puts them."}, "search": ["the learned potential PET-MAD, with D3's dispersion, relaxed 32 placings of 2 pairs of endings, and has a work of separation of 2.89 J/m² for this one", "MoS₂ ends, before relaxing and in one cell of its face, in S, Mo at 1.6 Å", "V₂AlC ends, before relaxing and in one cell of its face, in V, C at 1.1 Å, V at 2.3 Å"], "other_endings": [], "bonding": "shortest distance across 2.28 Å (V–S, the film's atom first); contacts within 1.17 times their covalent radii and 0.7 Å of both atoms' shortest: V–S 26.7 per nm² at 2.28–2.55 Å", "structure": {"cell_A": [[0.0, 5.504, 0.0], [-4.766, -2.752, 0.0], [0.0, 0.0, 48.0]], "symbols": "S Mo S S Mo S S Mo S S Mo S S Mo S S Mo S S Mo S S Mo S S Mo S S Mo S S Mo S S Mo S Al V C V Al V C V Al V C V Al V C V Al V C V Al V C V Al V C V Al V C V", "substrate_atoms": 36, "positions_from_the_learned_potential_A": [[-1.59, 0.93, 6.57], [-1.59, 2.76, 8.12], [-1.59, 0.93, 9.68], [-3.18, 0.0, 12.71], [-3.18, 1.83, 14.27], [-3.18, 0.0, 15.82], [-3.18, 1.83, 18.92], [-1.59, 0.92, 20.47], [-3.18, 1.83, 22.03], [-1.58, 0.9, 25.1], [-1.58, 2.89, 26.56], [-1.59, 0.91, 27.97], [-3.18, -1.83, 6.57], [-3.18, 0.01, 8.12], [-3.18, -1.82, 9.68], [-0.0, 0.0, 12.71], [-0.0, 1.83, 14.27], [-4.77, -2.75, 15.82], [-4.77, -0.92, 18.92], [-3.18, -1.83, 20.47], [-4.77, -0.92, 22.03], [-3.18, 3.65, 24.98], [-3.31, -0.08, 26.56], [-3.18, 3.66, 28.31], [-0.0, 3.68, 6.57], [-0.0, 0.01, 8.12], [-0.0, 3.68, 9.68], [-1.59, 2.75, 12.71], [-1.59, 4.59, 14.27], [-1.59, 2.75, 15.82], [-1.59, 4.59, 18.92], [-0.0, 3.67, 20.47], [-1.59, 4.59, 22.03], [-4.76, 0.9, 24.97], [-4.64, 2.65, 26.56], [-4.77, 0.9, 28.35], [-2.38, 2.28, 41.43], [-1.59, 0.9, 39.22], [-3.18, 0.91, 38.06], [-2.38, 2.28, 36.88], [-1.59, 0.9, 34.7], [-2.38, 2.28, 32.53], [-3.18, 0.91, 31.35], [-1.59, 0.91, 30.25], [-2.38, -0.47, 41.43], [-1.59, 3.66, 39.22], [-3.18, 3.66, 38.06], [-2.38, -0.47, 36.88], [-1.59, 3.66, 34.7], [-2.38, -0.47, 32.53], [-3.18, 3.66, 31.37], [-1.59, 3.64, 30.2], [-4.76, 0.9, 41.43], [-3.97, -0.47, 39.22], [-0.79, 2.28, 38.06], [-4.77, 0.91, 36.88], [-3.97, -0.47, 34.7], [-4.77, 0.91, 32.54], [-0.79, 2.28, 31.35], [-3.96, -0.46, 30.19], [-4.76, -1.85, 41.43], [-3.97, 2.28, 39.22], [-0.79, 5.03, 38.06], [-4.77, -1.85, 36.88], [-3.97, 2.28, 34.7], [-4.76, -1.85, 32.53], [-0.8, 5.03, 31.35], [-3.98, 2.29, 30.2]], "relaxed_positions_A": [[-1.59, 0.93, 6.57], [-1.59, 2.76, 8.12], [-1.59, 0.93, 9.68], [-3.18, 0.0, 12.71], [-3.18, 1.83, 14.27], [-3.18, 0.0, 15.82], [-3.18, 1.83, 18.92], [-1.59, 0.92, 20.47], [-3.18, 1.83, 22.03], [-1.58, 0.91, 25.05], [-1.61, 2.73, 26.62], [-1.59, 0.91, 28.13], [-3.18, -1.83, 6.57], [-3.18, 0.01, 8.12], [-3.18, -1.82, 9.68], [0.0, 0.0, 12.71], [0.0, 1.83, 14.27], [-4.77, -2.75, 15.82], [-4.77, -0.92, 18.92], [-3.18, -1.83, 20.47], [-4.77, -0.92, 22.03], [-3.18, 3.66, 25.09], [-3.15, -0.01, 26.62], [-3.18, 3.67, 28.33], [-0.0, 3.68, 6.57], [-0.0, 0.01, 8.12], [-0.0, 3.68, 9.68], [-1.59, 2.75, 12.71], [-1.59, 4.59, 14.27], [-1.59, 2.75, 15.82], [-1.59, 4.59, 18.92], [0.0, 3.67, 20.47], [-1.59, 4.59, 22.03], [-4.77, 0.91, 25.12], [-4.77, 2.77, 26.62], [-4.77, 0.91, 28.37], [-2.38, 2.28, 41.58], [-1.59, 0.91, 39.37], [-3.18, 0.91, 38.21], [-2.38, 2.29, 37.03], [-1.59, 0.91, 34.85], [-2.39, 2.29, 32.66], [-3.18, 0.92, 31.5], [-1.59, 0.91, 30.41], [-2.38, -0.47, 41.58], [-1.59, 3.66, 39.37], [-3.18, 3.66, 38.21], [-2.38, -0.46, 37.03], [-1.59, 3.66, 34.85], [-2.39, -0.48, 32.67], [-3.18, 3.66, 31.47], [-1.56, 3.65, 30.3], [-4.76, 0.91, 41.58], [-3.97, -0.47, 39.37], [-0.79, 2.29, 38.21], [-4.77, 0.91, 37.03], [-3.97, -0.47, 34.85], [-4.77, 0.91, 32.68], [-0.78, 2.29, 31.49], [-3.97, -0.44, 30.29], [-4.76, -1.84, 41.58], [-3.97, 2.29, 39.37], [-0.79, 5.04, 38.21], [-4.77, -1.84, 37.03], [-3.97, 2.29, 34.85], [-4.76, -1.84, 32.66], [-0.8, 5.03, 31.5], [-3.99, 2.28, 30.3]], "largest_force_eV_per_A": 0.035}, "run_times": ["structure search with the learned potential PET-MAD and D3 (68 atoms): 78 s on 16 vCPUs (Intel Xeon).", "r²SCAN+rVV10 potentials and edges of a bulk crystal in our DFT code (3 atoms): 9 s on 16 vCPUs (AMD EPYC).", "HSE06 band edges of a bulk crystal in our DFT code (3 atoms): 17 s on 16 vCPUs (AMD EPYC).", "r²SCAN+rVV10 relaxation of a slab in our DFT code, 3 runs (32 to 68 atoms): 19 to 411 s each on 16 vCPUs (AMD EPYC, Intel Xeon).", "r²SCAN+rVV10 single point of a slab in our DFT code, 3 runs (32 to 68 atoms): 32 to 273 s each on 16 vCPUs (AMD EPYC, Intel Xeon)."]}